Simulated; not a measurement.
{"series": "Co in place of Ta at the dislocations of Ta", "what_changes": "the dislocation", "about": "These values are gathered from the members' own records, and the series may have further members that aren't given here. A pair of members is compared in the methods that have both. The methods disagree on it if two put it in opposite orders, each by more than any stated margin, and it's otherwise too close to tell if one is within that margin. Signs are counted likewise. A percentage is null where the mean size is within the margin. Agreement between methods doesn't show that they're right.", "quantities": [{"quantity": "the binding energy at the best place found, in eV (positive for attraction)", "methods_and_checks": ["Plane-wave PAW DFT, on periodic arrays of dislocations 1 to 4 nm apart. PBEsol relaxed the structures, or RPBE those of Fe, Co and Ni, and the other methods are single points. This kind of calculation narrowly missed its check against measurements. r²SCAN gave 9 of 13 bindings within a factor of 1.5 (median error 18%), while H in Al, N in Fe, O in Ta and Ag in Al were 36 to 70% too weak. Differences between like cases had 13 of 16 signs right, but a median error of 53%, where 50% was allowed. That covers only the hosts Al, Fe, Ni, Cu, Ag, Ta and W."], "members": [{"member": "1/2⟨111⟩ 71° mixed dislocation", "PBEsol": 0.99, "r²SCAN": 0.91, "RPBE": 0.95}, {"member": "1/2⟨111⟩ edge dislocation", "PBEsol": 0.9, "r²SCAN": 0.78, "RPBE": 0.84}, {"member": "1/2⟨111⟩ screw dislocation", "PBEsol": 0.06, "r²SCAN": 0.09, "RPBE": 0.06}, {"member": "⟨100⟩ edge dislocation", "PBEsol": 1.79, "r²SCAN": 1.69, "RPBE": 1.66}], "agreement": {"margin": 0.03, "all methods": {"on_each_member's_sign": {"agree": 4, "disagree": 0}, "on_each_pair's_order": {"agree": 6, "disagree": 0}}, "r²SCAN against PBEsol": {"on_each_member's_sign": {"agree": 4, "disagree": 0}, "on_each_pair's_order": {"agree": 6, "disagree": 0}, "mean_difference": -0.0675, "mean_absolute_difference_as_percent_of_the_mean_size": 8.8, "mean_absolute_difference_in_changes_between_members_as_percent_of_their_mean_size": 8.9}, "RPBE against PBEsol": {"on_each_member's_sign": {"agree": 4, "disagree": 0}, "on_each_pair's_order": {"agree": 6, "disagree": 0}, "mean_difference": -0.0575, "mean_absolute_difference_as_percent_of_the_mean_size": 6.1, "mean_absolute_difference_in_changes_between_members_as_percent_of_their_mean_size": 7.8}}}]}